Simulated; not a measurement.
{"series": "A free film of a compound in the phase rutile (P4₂/mnm) with (101) faces, 6 layers of cations thick, in a 2×1 cell, at its crystal's own lattice, with 5 × (HF taken up) on each face of the cell", "what_changes": "the compound", "about": "These values are gathered from the members' own records, and the series may have further members that aren't given here. A pair of members is compared in the methods that have both. The methods disagree on it if two put it in opposite orders, each by more than any stated margin, and it's otherwise too close to tell if one is within that margin. Signs are counted likewise. A percentage is null where the mean size is within the margin. Agreement between methods doesn't show that they're right.", "quantities": [{"quantity": "the mean surface energy of its two faces, against free HF at 0 K, in J/m²", "methods_and_checks": ["Single points, in VASP unless another code is named, on r²SCAN+rVV10 structures that the learned potential PET-MAD searched, at 0 K with static nuclei. One-shot HSE06 is HSE06's energy and levels on r²SCAN+rVV10's orbitals, without self-consistency. It hasn't been checked against measurements. A search with twice the effort, from another seed, found a lower form, by over 0.02 J/m², in 3 of 34 films with an ending or moved ions that keep their phase. The largest gain was 0.09 J/m², or 8% of their mean surface energy. The records give the forms so found, but a film with no such start may have missed as much."], "members": [{"member": "TiO2", "note": "Some of its molecules are on no cation, and its levels depend on how those are turned, so they aren't compared.", "r²SCAN+rVV10": -1.136, "r²SCAN": -1.189, "PBEsol": -1.094, "LDA": -1.386, "one-shot HSE06": -1.038}, {"member": "GeO2", "note": "Some of its molecules are on no cation, and its levels depend on how those are turned, so they aren't compared.", "r²SCAN+rVV10": -0.958, "r²SCAN": -1.008, "PBEsol": -0.933, "LDA": -1.321, "one-shot HSE06": -0.812}], "agreement": {"margin": 0.02, "all methods": {"on_each_member's_sign": {"agree": 2, "disagree": 0}, "on_each_pair's_order": {"agree": 1, "disagree": 0}}, "r²SCAN against r²SCAN+rVV10": {"on_each_member's_sign": {"agree": 2, "disagree": 0}, "on_each_pair's_order": {"agree": 1, "disagree": 0}, "mean_difference": -0.0515, "mean_absolute_difference_as_percent_of_the_mean_size": 4.9, "mean_absolute_difference_in_changes_between_members_as_percent_of_their_mean_size": 1.7}, "PBEsol against r²SCAN+rVV10": {"on_each_member's_sign": {"agree": 2, "disagree": 0}, "on_each_pair's_order": {"agree": 1, "disagree": 0}, "mean_difference": 0.0335, "mean_absolute_difference_as_percent_of_the_mean_size": 3.2, "mean_absolute_difference_in_changes_between_members_as_percent_of_their_mean_size": 9.6}, "LDA against r²SCAN+rVV10": {"on_each_member's_sign": {"agree": 2, "disagree": 0}, "on_each_pair's_order": {"agree": 1, "disagree": 0}, "mean_difference": -0.306, "mean_absolute_difference_as_percent_of_the_mean_size": 29.3, "mean_absolute_difference_in_changes_between_members_as_percent_of_their_mean_size": 63.5}, "one-shot HSE06 against r²SCAN+rVV10": {"on_each_member's_sign": {"agree": 2, "disagree": 0}, "on_each_pair's_order": {"agree": 1, "disagree": 0}, "mean_difference": 0.122, "mean_absolute_difference_as_percent_of_the_mean_size": 11.7, "mean_absolute_difference_in_changes_between_members_as_percent_of_their_mean_size": 27.0}}}, {"quantity": "the film's energy over the compound's usual crystal, against free HF at 0 K, in meV per cation", "methods_and_checks": ["Single points, in VASP unless another code is named, on r²SCAN+rVV10 structures that the learned potential PET-MAD searched, at 0 K with static nuclei. One-shot HSE06 is HSE06's energy and levels on r²SCAN+rVV10's orbitals, without self-consistency. It hasn't been checked against measurements. A search with twice the effort, from another seed, found a lower form, by over 0.02 J/m², in 3 of 34 films with an ending or moved ions that keep their phase. The largest gain was 0.09 J/m², or 8% of their mean surface energy. The records give the forms so found, but a film with no such start may have missed as much."], "members": [{"member": "TiO2", "note": "Some of its molecules are on no cation, and its levels depend on how those are turned, so they aren't compared.", "r²SCAN+rVV10": -295.3, "r²SCAN": -309.0, "PBEsol": -284.3, "LDA": -360.2, "one-shot HSE06": -269.8}, {"member": "GeO2", "note": "Some of its molecules are on no cation, and its levels depend on how those are turned, so they aren't compared.", "r²SCAN+rVV10": -230.8, "r²SCAN": -242.8, "PBEsol": -224.8, "LDA": -318.4, "one-shot HSE06": -195.6}], "agreement": {"margin": 3.0, "all methods": {"on_each_member's_sign": {"agree": 2, "disagree": 0}, "on_each_pair's_order": {"agree": 1, "disagree": 0}}, "r²SCAN against r²SCAN+rVV10": {"on_each_member's_sign": {"agree": 2, "disagree": 0}, "on_each_pair's_order": {"agree": 1, "disagree": 0}, "mean_difference": -12.8, "mean_absolute_difference_as_percent_of_the_mean_size": 4.9, "mean_absolute_difference_in_changes_between_members_as_percent_of_their_mean_size": 2.6}, "PBEsol against r²SCAN+rVV10": {"on_each_member's_sign": {"agree": 2, "disagree": 0}, "on_each_pair's_order": {"agree": 1, "disagree": 0}, "mean_difference": 8.5, "mean_absolute_difference_as_percent_of_the_mean_size": 3.2, "mean_absolute_difference_in_changes_between_members_as_percent_of_their_mean_size": 7.8}, "LDA against r²SCAN+rVV10": {"on_each_member's_sign": {"agree": 2, "disagree": 0}, "on_each_pair's_order": {"agree": 1, "disagree": 0}, "mean_difference": -76.2, "mean_absolute_difference_as_percent_of_the_mean_size": 29.0, "mean_absolute_difference_in_changes_between_members_as_percent_of_their_mean_size": 35.2}, "one-shot HSE06 against r²SCAN+rVV10": {"on_each_member's_sign": {"agree": 2, "disagree": 0}, "on_each_pair's_order": {"agree": 1, "disagree": 0}, "mean_difference": 30.4, "mean_absolute_difference_as_percent_of_the_mean_size": 11.5, "mean_absolute_difference_in_changes_between_members_as_percent_of_their_mean_size": 15.0}}}, {"quantity": "the energy of the change from the bare film, against free HF at 0 K, in eV for each (HF taken up)", "methods_and_checks": ["Single points, in VASP unless another code is named, on r²SCAN+rVV10 structures that the learned potential PET-MAD searched, at 0 K with static nuclei. One-shot HSE06 is HSE06's energy and levels on r²SCAN+rVV10's orbitals, without self-consistency. It hasn't been checked against measurements. A search with twice the effort, from another seed, found a lower form, by over 0.02 J/m², in 3 of 34 films with an ending or moved ions that keep their phase. The largest gain was 0.09 J/m², or 8% of their mean surface energy. The records give the forms so found, but a film with no such start may have missed as much."], "members": [{"member": "TiO2", "note": "Some of its molecules are on no cation, and its levels depend on how those are turned, so they aren't compared.", "r²SCAN+rVV10": -1.621, "r²SCAN": -1.515, "PBEsol": -1.386, "LDA": -1.715, "one-shot HSE06": -1.336}, {"member": "GeO2", "note": "Some of its molecules are on no cation, and its levels depend on how those are turned, so they aren't compared.", "r²SCAN+rVV10": -1.748, "r²SCAN": -1.619, "PBEsol": -1.469, "LDA": -1.888, "one-shot HSE06": -1.396}], "agreement": {"margin": 0.03, "all methods": {"on_each_member's_sign": {"agree": 2, "disagree": 0}, "on_each_pair's_order": {"agree": 1, "disagree": 0}}, "r²SCAN against r²SCAN+rVV10": {"on_each_member's_sign": {"agree": 2, "disagree": 0}, "on_each_pair's_order": {"agree": 1, "disagree": 0}, "mean_difference": 0.118, "mean_absolute_difference_as_percent_of_the_mean_size": 7.0, "mean_absolute_difference_in_changes_between_members_as_percent_of_their_mean_size": 18.1}, "PBEsol against r²SCAN+rVV10": {"on_each_member's_sign": {"agree": 2, "disagree": 0}, "on_each_pair's_order": {"agree": 1, "disagree": 0}, "mean_difference": 0.257, "mean_absolute_difference_as_percent_of_the_mean_size": 15.3, "mean_absolute_difference_in_changes_between_members_as_percent_of_their_mean_size": 34.6}, "LDA against r²SCAN+rVV10": {"on_each_member's_sign": {"agree": 2, "disagree": 0}, "on_each_pair's_order": {"agree": 1, "disagree": 0}, "mean_difference": -0.117, "mean_absolute_difference_as_percent_of_the_mean_size": 6.9, "mean_absolute_difference_in_changes_between_members_as_percent_of_their_mean_size": 36.2}, "one-shot HSE06 against r²SCAN+rVV10": {"on_each_member's_sign": {"agree": 2, "disagree": 0}, "on_each_pair's_order": {"agree": 1, "disagree": 0}, "mean_difference": 0.319, "mean_absolute_difference_as_percent_of_the_mean_size": 18.9, "mean_absolute_difference_in_changes_between_members_as_percent_of_their_mean_size": 52.8}}}, {"quantity": "the mean surface stress, in N/m", "methods_and_checks": ["Single points, in VASP unless another code is named, on r²SCAN+rVV10 structures that the learned potential PET-MAD searched, at 0 K with static nuclei. One-shot HSE06 is HSE06's energy and levels on r²SCAN+rVV10's orbitals, without self-consistency. It hasn't been checked against measurements. A search with twice the effort, from another seed, found a lower form, by over 0.02 J/m², in 3 of 34 films with an ending or moved ions that keep their phase. The largest gain was 0.09 J/m², or 8% of their mean surface energy. The records give the forms so found, but a film with no such start may have missed as much."], "members": [{"member": "TiO2", "note": "Some of its molecules are on no cation, and its levels depend on how those are turned, so they aren't compared.", "r²SCAN+rVV10": -1.06}, {"member": "GeO2", "note": "Some of its molecules are on no cation, and its levels depend on how those are turned, so they aren't compared.", "r²SCAN+rVV10": -1.49}]}]}